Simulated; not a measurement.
{"formula": "Mg3MnN3", "space_group": "P6_3/mmc", "property": "band gap", "method": {"name": "HSE06, without phonons or spin–orbit coupling", "program": "dft", "known_error": "In our tests on 44 magnetic insulators of 3d metals, HSE06 missed the measured gap, mostly an edge of absorption, by 0.7 eV on average, and was usually too wide."}, "notes": ["The remaining notes are on the crystal's structure and ground state.", "r²SCAN can choose the wrong magnetic order, or give one to a crystal that really has none."], "caution": "The crystal's structure or ground state is in some doubt; see the notes after the results.", "values": {"band_gap_eV": 1.66, "gap_type": "direct", "valence_top_at": "L", "conduction_bottom_at": "L", "least_direct_gap_eV": 1.66}, "structure": {"cell": {"a": 6.857, "c": 4.302}, "sites": [["Mg", "6h", 0.8284, 0.6568, 0.25], ["Mn", "2c", "1/3", "2/3", 0.25], ["N", "6h", 0.1848, 0.3696, 0.25]], "relaxed_in": "r²SCAN", "starting_structure": "a guess, made by putting other elements into another crystal's structure, and relaxing or resizing it with learned potentials"}, "ground_state": {"method": "r²SCAN", "program": "dft", "energy_above_hull_meV_per_atom": 119, "band_gap_eV": 1.01, "magnetic_order": "antiferromagnetic"}, "notes_on_the_results": {"notes": ["The valence bands are as high at H, to within 0.01 eV.", "The remaining notes are on the crystal's structure and ground state.", "The crystal's relaxation began in space group P6_3/m with 14 atoms in the primitive cell, and ended within 0.03 Å of the higher symmetry of space group P6_3/mmc.", "Another structure of this formula, one built by analogy with a form of Ca₃MnN₃, in space group Cmcm, lies 36 meV per atom below the crystal."]}, "run_times": {"this_property": ["HSE06 single point with band energies (14 atoms, 45 k-points, bands at 5 k-points, spin-polarised): 47 s on 16 vCPUs (AMD EPYC)."]}}